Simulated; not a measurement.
{"material": "Ibam Ba₂ZnSb₂(110) on Cmcm InPO₄(010)", "family": "junctions of semiconductors and insulators", "design": {"substrate": "InPO4", "film": "Ba2ZnSb2", "fit": 1}, "method": "One abrupt interface between two stoichiometric slabs in vacuum, at 0 K, with the film strained to the substrate. Indices are on the axes of each space group's standard setting. Each crystal was relaxed beforehand in r²SCAN+rVV10 in VASP. The learned potential PET-MAD ranked its faces and endings, and with D3 chose the arrangement, and but for magnetic metals and some other magnets set the film's thinning and inner displacements and each slab's far face, which DFT holds as they are. r²SCAN+rVV10 in our DFT code (PAW, 480 eV, dipole correction) relaxed up to 6 Å on each side of the interface, and the same atoms of each slab alone, for up to three pairs of endings. The values are those of the pair with the highest work of separation less the cost of its two cuts, which is the potential's less what the bare slabs gain in DFT. Band edges are those of the unstrained bulk crystals in HSE06, plus any spin–orbit shift from r²SCAN in VASP, lined up by the atoms' potentials in each slab's middle, and followed to the interface along any field there.", "check_against_measurements": {"summary": "The valence offsets were compared with published measurements on 103 pairs, whatever face was measured, and the conduction offsets on 40, many of them derived from measured gaps. They were 0.91 and 0.93 eV off (root mean square). Half of the valence offsets were within 0.38 eV, but 19 missed by over 1 eV, and the worst by 3.9 eV. Sorted afterwards, those with a face that is said to be made neutral by a partly filled plane, or with a warning of a field, did no better than predicting no change, and those with a gap of over 6 eV were about 1.2 eV off. The work and the dipole are unchecked. About a fifth of the library was added after this comparison: most of its magnets, ordered alloys and semimetals, every crystal of over 24 atoms, and those with Pr, Nd or a noble gas.", "properties": {"valence offset": {"bar": "missed, with a mean error in a change of 0.92 eV, against a bar of 0.35 and 1.76 for predicting no change", "least_change_taken_as_resolved": "0.95 eV"}, "conduction offset": {"bar": "missed, with a mean error in a change of 0.70 eV, against a bar of 0.35 and 1.42 for predicting no change", "least_change_taken_as_resolved": "0.95 eV"}}}, "known_limit": "Our DFT code often warns that a k-mesh, which is shifted off Γ, lacks the crystal's symmetry. For 107 bulk crystals with that warning, the HSE06 gaps were within 0.1 eV of VASP's. Its effect on the slabs is untested.", "warnings": ["Nothing tests how far the two crystals would react in time, or whether this interface could be grown. Other faces, endings or oxygen contents can give very different values."], "caution": "Some of these results are doubtful; see the notes after them.", "substrate": {"formula": "InPO4", "space_group": "Cmcm", "lattice_lengths_A": [5.329, 7.944, 6.783], "face": "(010)", "cells_in_the_ending": 1, "outer_planes_before_relaxing": "O₂, P at 0.8 Å, In₂O₂ at 1.8 Å, O₂ at 2.2 Å", "on_the_relaxed_bare_face": "each element's outermost atom lies at a depth of 0.0 Å for O, 1.1 Å for P and 2.1 Å for In", "hse06_gap_eV": 4.53, "r2scan_rvv10_gap_without_spin_orbit_coupling_eV": 3.34, "spin_orbit_coupling_included": true, "bare_ionisation_energy_eV": 9.76, "bare_electron_affinity_eV": 5.23}, "film": {"formula": "Ba2ZnSb2", "space_group": "Ibam", "lattice_lengths_A": [7.205, 14.174, 6.968], "face": "(110)", "cells_in_the_ending": 1, "outer_planes_before_relaxing": "Ba, Sb at 0.8 Å, Ba at 1.8 Å, Sb at 2.2 Å", "on_the_relaxed_bare_face": "each element's outermost atom lies at a depth of 0.0 Å for Ba, 0.6 Å for Sb and 2.7 Å for Zn", "note": "The lattice lengths are the unstrained crystal's, and the bare levels the strained film's.", "hse06_gap_eV": 0.62, "r2scan_rvv10_gap_without_spin_orbit_coupling_eV": 0.56, "spin_orbit_coupling_included": true, "bare_ionisation_energy_eV": 2.52, "bare_electron_affinity_eV": 1.91}, "fit": "2 cells of Ba₂ZnSb₂(110) on 3 of InPO₄(010), with [001] along [001], in 108.4 Å² and 260 atoms; the film is strained by +0.5% and −2.7% in the plane and +0.8% along its normal", "values": {"valence_offset_eV": 3.8, "conduction_offset_eV": -0.11, "work_of_separation_J_per_m2": 1.29, "shortest_distance_across_A": 2.54, "interface_dipole_eV": -3.43, "alignment": "between types I and II, as the two conduction edges are nearly level"}, "standard_errors": {}, "definitions": {"valence_offset_eV": "The film's valence edge less the substrate's.", "conduction_offset_eV": "The film's conduction edge less the substrate's.", "work_of_separation_J_per_m2": "The energy to part the interface into two relaxed slabs, with the film still strained.", "shortest_distance_across_A": "The shortest distance between an atom of the substrate and one of the film.", "interface_dipole_eV": "How far joining raises the film's levels against the substrate's, from where a common vacuum level puts them."}, "search": ["the learned potential PET-MAD, with D3's dispersion, relaxed 32 placings, and has a work of separation of 1.31 J/m² for this one", "InPO₄ ends, before relaxing and in one cell of its face, in O₂, P at 0.8 Å, In₂O₂ at 1.8 Å, O₂ at 2.2 Å", "Ba₂ZnSb₂ ends, before relaxing and in one cell of its face, in Ba, Sb at 0.8 Å, Ba at 1.8 Å, Sb at 2.2 Å"], "other_endings": [], "bonding": "shortest distance across 2.54 Å (Ba–O, the film's atom first); contacts within 1.17 times their covalent radii and 0.7 Å of both atoms' shortest: Ba–O 9.2 per nm² at 2.54–3.27 Å, Ba–P 1.8 per nm² at 3.35–3.36 Å", "structure": {"cell_A": [[0.0, 6.783, 0.0], [-15.988, 0.0, 0.0], [0.0, 0.0, 60.48]], "symbols": "O O P O O In In O O P O O O O P O O In In O O P O O O O P O O In In O O P O O O O P O O In In O O P O O O O P O O In In O O P O O O O P O O In In O O P O O O O P O O In In O O P O O O O P O O In In O O P O O O O P O O In In O O P O O O O P O O In In O O P O O O O P O O In In O O P O O O O P O O In In O O P O O O O P O O In In O O P O O O O P O O In In O O P O O O O P O O In In O O P O O Ba Sb Ba Sb Zn Zn Sb Ba Sb Ba Ba Sb Ba Sb Zn Zn Sb Ba Sb Ba Ba Sb Ba Sb Zn Zn Sb Ba Sb Ba Ba Sb Ba Sb Zn Zn Sb Ba Sb Ba Ba Sb Ba Sb Zn Zn Sb Ba Sb Ba Ba Sb Ba Sb Zn Zn Sb Ba Sb Ba Ba Sb Ba Sb Zn Zn Sb Ba Sb Ba Ba Sb Ba Sb Zn Zn Sb Ba Sb Ba", "substrate_atoms": 180, "positions_from_the_learned_potential_A": [[-7.26, 3.79, 7.51], [-7.26, 6.38, 7.51], [-7.77, 5.09, 8.14], [-9.35, 5.08, 8.39], [-6.96, 5.09, 9.51], [-10.93, 3.43, 9.05], [-10.93, 6.75, 9.05], [-6.84, 1.7, 9.25], [-9.46, 1.69, 9.2], [-8.16, 1.69, 10.13], [-8.11, 2.97, 10.93], [-8.11, 0.42, 10.93], [-10.62, 3.78, 11.09], [-10.62, 6.4, 11.09], [-10.65, 5.09, 11.85], [-6.6, 5.09, 12.76], [-9.39, 5.09, 12.76], [-7.99, 3.39, 12.99], [-7.99, 0.0, 12.99], [-9.39, 1.7, 13.23], [-6.6, 1.7, 13.23], [-10.66, 1.7, 14.13], [-10.66, 2.99, 14.92], [-10.66, 0.41, 14.92], [-7.99, 3.8, 15.03], [-7.99, 6.38, 15.03], [-7.99, 5.09, 15.82], [-9.27, 5.09, 16.73], [-6.72, 5.09, 16.73], [-10.66, 3.39, 16.96], [-10.66, 0.0, 16.96], [-6.72, 1.7, 17.2], [-9.27, 1.7, 17.2], [-7.99, 1.7, 18.11], [-7.99, 2.99, 18.89], [-7.99, 0.41, 18.89], [-10.66, 3.8, 19.0], [-10.66, 6.38, 19.0], [-10.66, 5.09, 19.79], [-6.6, 5.09, 20.7], [-9.39, 5.09, 20.7], [-7.99, 3.39, 20.93], [-7.99, 0.0, 20.93], [-9.39, 1.7, 21.17], [-6.6, 1.7, 21.17], [-10.66, 1.7, 22.04], [-10.68, 3.02, 22.79], [-10.66, 0.41, 22.84], [-8.02, 3.76, 23.03], [-8.02, 6.33, 23.08], [-8.0, 5.02, 23.85], [-9.32, 5.03, 24.81], [-6.78, 5.01, 24.85], [-10.8, 3.36, 24.79], [-10.55, 0.02, 24.84], [-7.9, 2.24, 27.2], [-9.28, 1.8, 25.05], [-9.24, 1.85, 26.64], [-10.27, 3.02, 26.92], [-9.77, 0.41, 26.97], [-1.93, 3.79, 7.51], [-1.94, 6.38, 7.51], [-2.44, 5.09, 8.14], [-4.02, 5.08, 8.39], [-1.63, 5.09, 9.51], [-5.6, 3.43, 9.05], [-5.6, 6.75, 9.05], [-1.52, 1.7, 9.25], [-4.13, 1.69, 9.2], [-2.83, 1.69, 10.13], [-2.78, 2.97, 10.93], [-2.78, 0.42, 10.93], [-5.29, 3.78, 11.09], [-5.29, 6.4, 11.09], [-5.32, 5.09, 11.85], [-1.27, 5.09, 12.76], [-4.06, 5.09, 12.76], [-2.66, 3.39, 12.99], [-2.66, 0.0, 12.99], [-4.06, 1.7, 13.23], [-1.27, 1.7, 13.23], [-5.33, 1.7, 14.13], [-5.33, 2.99, 14.92], [-5.33, 0.41, 14.92], [-2.66, 3.8, 15.03], [-2.66, 6.38, 15.03], [-2.66, 5.09, 15.82], [-3.94, 5.09, 16.73], [-1.39, 5.09, 16.73], [-5.33, 3.39, 16.96], [-5.33, 0.0, 16.96], [-1.39, 1.7, 17.2], [-3.94, 1.7, 17.2], [-2.66, 1.7, 18.11], [-2.66, 2.99, 18.89], [-2.66, 0.41, 18.89], [-5.33, 3.8, 19.0], [-5.33, 6.38, 19.0], [-5.33, 5.09, 19.79], [-1.27, 5.09, 20.7], [-4.06, 5.09, 20.7], [-2.66, 3.39, 20.93], [-2.66, 0.0, 20.93], [-4.06, 1.7, 21.17], [-1.27, 1.7, 21.17], [-5.33, 1.66, 22.07], [-5.33, 2.92, 22.91], [-5.31, 0.33, 22.8], [-2.71, 3.71, 23.02], [-2.56, 6.28, 23.04], [-2.71, 4.99, 23.81], [-4.0, 5.07, 24.68], [-1.42, 4.91, 24.78], [-5.19, 3.22, 24.98], [-5.44, 0.07, 24.88], [-1.58, 1.32, 25.18], [-3.3, 2.84, 26.23], [-2.03, 2.04, 26.5], [-0.79, 2.94, 26.85], [-2.28, 1.08, 27.66], [-12.59, 3.79, 7.51], [-12.59, 6.38, 7.51], [-13.1, 5.09, 8.14], [-14.68, 5.08, 8.39], [-12.29, 5.09, 9.51], [-0.27, 3.43, 9.05], [-0.28, 6.75, 9.05], [-12.17, 1.7, 9.25], [-14.79, 1.69, 9.2], [-13.49, 1.69, 10.13], [-13.44, 2.97, 10.93], [-13.44, 0.42, 10.93], [-15.95, 3.78, 11.09], [-15.95, 6.4, 11.09], [-15.98, 5.09, 11.85], [-11.93, 5.09, 12.76], [-14.72, 5.09, 12.76], [-13.32, 3.39, 12.99], [-13.32, 0.0, 12.99], [-14.72, 1.7, 13.23], [-11.93, 1.7, 13.23], [0.0, 1.7, 14.13], [0.0, 2.99, 14.92], [0.0, 0.41, 14.92], [-13.32, 3.8, 15.03], [-13.32, 6.38, 15.03], [-13.32, 5.09, 15.82], [-14.6, 5.09, 16.73], [-12.05, 5.09, 16.73], [0.0, 3.39, 16.96], [0.0, 0.0, 16.96], [-12.05, 1.7, 17.2], [-14.6, 1.7, 17.2], [-13.32, 1.7, 18.11], [-13.32, 2.99, 18.89], [-13.32, 0.41, 18.89], [0.0, 3.8, 19.0], [0.0, 6.38, 19.0], [0.0, 5.09, 19.79], [-11.93, 5.09, 20.7], [-14.72, 5.09, 20.7], [-13.32, 3.39, 20.93], [-13.32, 0.0, 20.93], [-14.72, 1.7, 21.17], [-11.93, 1.7, 21.17], [-0.0, 1.64, 22.04], [-0.02, 2.83, 22.99], [-15.95, 0.24, 22.64], [-13.31, 3.79, 23.1], [-13.31, 6.35, 23.04], [-13.35, 5.1, 23.86], [-14.65, 5.1, 24.79], [-12.09, 5.12, 24.88], [-15.82, 3.25, 25.0], [-0.25, 6.63, 24.59], [-12.12, 1.58, 25.05], [-14.72, 1.31, 25.03], [-13.44, 1.57, 25.9], [-13.69, 3.0, 26.37], [-13.31, 0.48, 26.93], [-12.47, 1.66, 52.97], [-12.5, 5.05, 52.39], [-9.1, 5.05, 51.33], [-9.78, 1.66, 50.97], [-11.8, 3.41, 50.31], [-11.8, 6.69, 50.31], [-5.89, 5.05, 49.77], [-6.59, 1.66, 49.39], [-11.08, 5.05, 48.28], [-11.02, 1.66, 47.56], [-7.86, 5.05, 46.71], [-7.8, 1.64, 45.96], [-12.35, 5.05, 44.94], [-13.02, 1.68, 44.53], [-7.09, 6.75, 43.9], [-7.08, 3.34, 43.91], [-9.15, 5.02, 43.28], [-9.82, 1.66, 42.88], [-6.38, 1.67, 41.85], [-6.31, 5.05, 41.09], [-11.14, 5.05, 40.24], [-11.08, 1.64, 39.49], [-7.64, 1.65, 38.46], [-8.31, 5.07, 38.06], [-10.38, 6.75, 37.43], [-10.36, 3.34, 37.44], [-12.43, 5.02, 36.81], [-13.1, 1.66, 36.4], [-9.66, 1.67, 35.38], [-9.6, 5.05, 34.62], [-6.43, 1.66, 33.77], [-6.35, 5.04, 33.13], [-10.84, 1.62, 31.95], [-11.39, 5.01, 31.45], [-13.66, 6.39, 31.01], [-13.7, 3.7, 31.05], [-7.81, 1.63, 30.53], [-8.48, 4.81, 28.12], [-13.24, 1.64, 29.56], [-13.18, 4.94, 27.92], [-4.48, 5.05, 52.97], [-4.5, 1.66, 52.39], [-1.1, 1.66, 51.33], [-1.78, 5.05, 50.97], [-3.81, 0.02, 50.31], [-3.81, 3.3, 50.31], [-13.88, 1.66, 49.77], [-14.58, 5.05, 49.39], [-3.08, 1.66, 48.28], [-3.03, 5.05, 47.56], [-15.86, 1.66, 46.71], [-15.79, 5.04, 45.96], [-4.36, 1.65, 44.94], [-5.02, 5.07, 44.53], [-15.09, 3.36, 43.9], [-15.07, 6.73, 43.91], [-1.15, 1.63, 43.28], [-1.82, 5.05, 42.88], [-14.37, 5.06, 41.85], [-14.31, 1.66, 41.09], [-3.15, 1.66, 40.24], [-3.09, 5.04, 39.49], [-15.63, 5.05, 38.46], [-0.31, 1.68, 38.06], [-2.38, 3.36, 37.43], [-2.36, 6.73, 37.44], [-4.44, 1.63, 36.81], [-5.11, 5.05, 36.4], [-1.67, 5.06, 35.38], [-1.6, 1.66, 34.62], [-14.43, 5.05, 33.77], [-14.28, 1.65, 32.78], [-3.05, 5.06, 31.86], [-3.72, 1.67, 31.6], [-5.95, 3.45, 30.94], [-5.99, 6.58, 30.92], [-15.87, 5.07, 30.38], [-0.65, 1.7, 29.6], [-5.11, 5.02, 28.91], [-4.94, 1.63, 28.2]], "relaxed_positions_A": [[-7.26, 3.79, 7.51], [-7.26, 6.38, 7.51], [-7.77, 5.09, 8.14], [-9.35, 5.08, 8.39], [-6.96, 5.09, 9.51], [-10.93, 3.43, 9.05], [-10.93, 6.75, 9.05], [-6.84, 1.7, 9.25], [-9.46, 1.69, 9.2], [-8.16, 1.69, 10.13], [-8.11, 2.97, 10.93], [-8.11, 0.42, 10.93], [-10.62, 3.78, 11.09], [-10.62, 6.4, 11.09], [-10.65, 5.09, 11.85], [-6.6, 5.09, 12.76], [-9.39, 5.09, 12.76], [-7.99, 3.39, 12.99], [-7.99, 0.0, 12.99], [-9.39, 1.7, 13.23], [-6.6, 1.7, 13.23], [-10.66, 1.7, 14.13], [-10.66, 2.99, 14.92], [-10.66, 0.41, 14.92], [-7.99, 3.8, 15.03], [-7.99, 6.38, 15.03], [-7.99, 5.09, 15.82], [-9.27, 5.09, 16.73], [-6.72, 5.09, 16.73], [-10.66, 3.39, 16.96], [-10.66, 0.0, 16.96], [-6.72, 1.7, 17.2], [-9.27, 1.7, 17.2], [-7.99, 1.7, 18.11], [-7.99, 2.99, 18.89], [-7.99, 0.41, 18.89], [-10.66, 3.8, 19.0], [-10.66, 6.38, 19.0], [-10.66, 5.09, 19.79], [-6.6, 5.09, 20.7], [-9.39, 5.09, 20.7], [-7.99, 3.39, 20.93], [-7.99, 0.0, 20.93], [-9.39, 1.7, 21.17], [-6.6, 1.7, 21.17], [-10.66, 1.7, 22.06], [-10.69, 3.03, 22.79], [-10.69, 0.42, 22.85], [-8.05, 3.82, 22.98], [-8.08, 6.39, 22.99], [-8.06, 5.1, 23.79], [-9.41, 5.08, 24.67], [-6.9, 5.13, 24.8], [-10.78, 3.39, 24.79], [-10.65, 0.04, 24.87], [-8.03, 2.05, 27.34], [-9.29, 1.78, 25.06], [-9.34, 1.8, 26.65], [-10.26, 3.08, 26.88], [-10.03, 0.43, 26.94], [-1.93, 3.79, 7.51], [-1.94, 6.38, 7.51], [-2.44, 5.09, 8.14], [-4.02, 5.08, 8.39], [-1.63, 5.09, 9.51], [-5.6, 3.43, 9.05], [-5.6, 6.75, 9.05], [-1.52, 1.7, 9.25], [-4.13, 1.69, 9.2], [-2.83, 1.69, 10.13], [-2.78, 2.97, 10.93], [-2.78, 0.42, 10.93], [-5.29, 3.78, 11.09], [-5.29, 6.4, 11.09], [-5.32, 5.09, 11.85], [-1.27, 5.09, 12.76], [-4.06, 5.09, 12.76], [-2.66, 3.39, 12.99], [-2.66, 0.0, 12.99], [-4.06, 1.7, 13.23], [-1.27, 1.7, 13.23], [-5.33, 1.7, 14.13], [-5.33, 2.99, 14.92], [-5.33, 0.41, 14.92], [-2.66, 3.8, 15.03], [-2.66, 6.38, 15.03], [-2.66, 5.09, 15.82], [-3.94, 5.09, 16.73], [-1.39, 5.09, 16.73], [-5.33, 3.39, 16.96], [-5.33, 0.0, 16.96], [-1.39, 1.7, 17.2], [-3.94, 1.7, 17.2], [-2.66, 1.7, 18.11], [-2.66, 2.99, 18.89], [-2.66, 0.41, 18.89], [-5.33, 3.8, 19.0], [-5.33, 6.38, 19.0], [-5.33, 5.09, 19.79], [-1.27, 5.09, 20.7], [-4.06, 5.09, 20.7], [-2.66, 3.39, 20.93], [-2.66, 0.0, 20.93], [-4.06, 1.7, 21.17], [-1.27, 1.7, 21.17], [-5.33, 1.67, 22.11], [-5.34, 2.91, 22.95], [-5.32, 0.33, 22.83], [-2.66, 3.67, 22.98], [-2.53, 6.23, 23.0], [-2.71, 4.94, 23.8], [-3.99, 5.01, 24.64], [-1.42, 4.87, 24.76], [-5.4, 3.26, 25.13], [-5.37, 0.02, 24.98], [-1.57, 1.35, 25.15], [-3.28, 2.76, 26.32], [-2.01, 1.98, 26.52], [-0.77, 2.89, 26.88], [-2.16, 0.97, 27.65], [-12.59, 3.79, 7.51], [-12.59, 6.38, 7.51], [-13.1, 5.09, 8.14], [-14.68, 5.08, 8.39], [-12.29, 5.09, 9.51], [-0.27, 3.43, 9.05], [-0.28, 6.75, 9.05], [-12.17, 1.7, 9.25], [-14.79, 1.69, 9.2], [-13.49, 1.69, 10.13], [-13.44, 2.97, 10.93], [-13.44, 0.42, 10.93], [-15.95, 3.78, 11.09], [-15.95, 6.4, 11.09], [-15.98, 5.09, 11.85], [-11.93, 5.09, 12.76], [-14.72, 5.09, 12.76], [-13.32, 3.39, 12.99], [-13.32, 0.0, 12.99], [-14.72, 1.7, 13.23], [-11.93, 1.7, 13.23], [0.0, 1.7, 14.13], [0.0, 2.99, 14.92], [0.0, 0.41, 14.92], [-13.32, 3.8, 15.03], [-13.32, 6.38, 15.03], [-13.32, 5.09, 15.82], [-14.6, 5.09, 16.73], [-12.05, 5.09, 16.73], [0.0, 3.39, 16.96], [0.0, 0.0, 16.96], [-12.05, 1.7, 17.2], [-14.6, 1.7, 17.2], [-13.32, 1.7, 18.11], [-13.32, 2.99, 18.89], [-13.32, 0.41, 18.89], [0.0, 3.8, 19.0], [0.0, 6.38, 19.0], [0.0, 5.09, 19.79], [-11.93, 5.09, 20.7], [-14.72, 5.09, 20.7], [-13.32, 3.39, 20.93], [-13.32, 0.0, 20.93], [-14.72, 1.7, 21.17], [-11.93, 1.7, 21.17], [-0.0, 1.64, 22.05], [0.0, 2.84, 22.98], [-15.95, 0.24, 22.64], [-13.32, 3.81, 23.06], [-13.3, 6.36, 23.01], [-13.38, 5.11, 23.83], [-14.69, 5.12, 24.71], [-12.16, 5.13, 24.87], [-15.84, 3.25, 25.02], [-0.3, 6.62, 24.59], [-12.18, 1.63, 25.1], [-14.74, 1.29, 24.98], [-13.53, 1.62, 25.92], [-13.84, 3.07, 26.31], [-13.46, 0.6, 27.02], [-12.28, 1.54, 53.0], [-12.31, 4.93, 52.42], [-8.91, 4.93, 51.36], [-9.59, 1.54, 51.0], [-11.62, 3.29, 50.34], [-11.61, 6.57, 50.34], [-5.7, 4.93, 49.8], [-6.4, 1.54, 49.42], [-10.89, 4.93, 48.31], [-10.83, 1.54, 47.59], [-7.67, 4.93, 46.74], [-7.61, 1.52, 45.99], [-12.16, 4.93, 44.96], [-12.83, 1.56, 44.56], [-6.9, 6.63, 43.93], [-6.89, 3.22, 43.94], [-8.96, 4.9, 43.31], [-9.63, 1.54, 42.9], [-6.19, 1.55, 41.88], [-6.12, 4.93, 41.12], [-10.96, 4.93, 40.27], [-10.89, 1.52, 39.52], [-7.45, 1.54, 38.49], [-8.12, 4.95, 38.08], [-10.19, 6.63, 37.45], [-10.17, 3.22, 37.47], [-12.24, 4.9, 36.84], [-12.91, 1.54, 36.43], [-9.47, 1.55, 35.4], [-9.41, 4.93, 34.65], [-6.24, 1.54, 33.8], [-6.22, 4.94, 33.15], [-10.69, 1.2, 32.19], [-11.4, 4.5, 31.14], [-13.59, 6.86, 30.91], [-13.93, 3.28, 31.07], [-7.71, 1.59, 30.66], [-8.5, 4.43, 28.57], [-12.35, 2.04, 29.37], [-13.04, 5.02, 27.87], [-4.29, 4.93, 53.0], [-4.31, 1.54, 52.42], [-0.91, 1.54, 51.36], [-1.59, 4.93, 51.0], [-3.62, -0.1, 50.34], [-3.62, 3.18, 50.34], [-13.69, 1.54, 49.8], [-14.39, 4.93, 49.42], [-2.89, 1.54, 48.31], [-2.84, 4.93, 47.59], [-15.67, 1.54, 46.74], [-15.6, 4.92, 45.99], [-4.17, 1.54, 44.96], [-4.83, 4.95, 44.56], [-14.9, 3.24, 43.93], [-14.88, 6.61, 43.94], [-0.96, 1.51, 43.31], [-1.64, 4.93, 42.9], [-14.18, 4.94, 41.88], [-14.12, 1.54, 41.12], [-2.96, 1.54, 40.27], [-2.9, 4.92, 39.52], [-15.44, 4.93, 38.49], [-0.12, 1.56, 38.08], [-2.19, 3.24, 37.45], [-2.17, 6.61, 37.47], [-4.25, 1.51, 36.84], [-4.92, 4.93, 36.43], [-1.48, 4.94, 35.4], [-1.41, 1.54, 34.65], [-14.24, 4.93, 33.8], [-14.18, 1.54, 33.14], [-2.88, 5.04, 31.85], [-3.53, 1.65, 31.55], [-5.76, 3.37, 30.94], [-5.97, 6.43, 30.89], [-15.61, 5.19, 30.34], [-0.46, 1.73, 29.41], [-5.0, 4.95, 28.9], [-4.9, 1.56, 28.16]], "largest_force_eV_per_A": 0.051}, "notes_on_the_results": {"warnings": ["The slab of InPO₄ carries a field, by which its levels are put 0.18 eV lower at the interface than in its middle. The values are less sure for that.", "The joined cell has next to no gap in r²SCAN, so the offsets depend on how the states there are filled.", "The joined cell has rearranged, moving an atom of O in InPO₄ by 2.6 Å and an atom of Ba in Ba₂ZnSb₂ by 1.5 Å, and another search could end elsewhere."]}, "run_times": ["structure search with the learned potential PET-MAD and D3 (260 atoms): 1,174 s on 16 vCPUs (AMD EPYC).", "r²SCAN+rVV10 potentials and edges of a bulk crystal in our DFT code, 2 runs (10 to 12 atoms): 8 to 10 s each on 16 vCPUs (AMD EPYC).", "HSE06 band edges of a bulk crystal in our DFT code, 2 runs (10 to 12 atoms): 18 to 20 s each on 16 vCPUs (AMD EPYC).", "r²SCAN+rVV10 relaxation of a slab in our DFT code (260 atoms): 1,555 s on 60 vCPUs (AMD EPYC).", "r²SCAN+rVV10 single point of a slab in our DFT code (260 atoms): 309 s on 60 vCPUs (AMD EPYC).", "r²SCAN+rVV10 relaxation of a slab in our DFT code, 2 runs (80 to 180 atoms): 213 to 241 s each on 16 vCPUs (AMD EPYC, Intel Xeon).", "r²SCAN+rVV10 single point of a slab in our DFT code, 2 runs (80 to 180 atoms): 92 to 112 s each on 16 vCPUs (AMD EPYC)."]}